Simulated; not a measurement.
{"property": "ideal tensile strength", "host": "GaAs", "host_structure": "zinc-blende", "load": "tension along [1 1 1]", "guest": "Sn on 1 of 8 Ga sites", "cell": "Ga7SnAs8", "series": ["The ideal strength of zinc-blende GaAs in tension along [1 1 1], with a guest on 1 of 8 Ga sites", "The ideal strength of zinc-blende GaAs in tension along [1 1 1], by its share of Sn on Ga sites"], "definition": "The crystal is stretched along [1 1 1], which is z, with its atoms and the other five stresses relaxed. The x axis is along [1 -1 0]. The guests form an ordered, neutral superlattice, whether or not so much would dissolve. Its planes of guests can set the peak, so a random solution's strength may be quite different. The ideal strength is the first peak of the true stress against the engineering strain, along a path that keeps the cell's periodicity and the symmetry that the load leaves. It is an upper bound for a crystal with no defects, and real ones usually fail far below it.", "method": "r²SCAN, PBEsol and RPBE each relaxed the crystal and followed its own path, in VASP 6.6.1 (a patched build), in a cell of 16 atoms with 216 k-points and Gaussian smearing of 0.1 eV. All values are from plane waves to 600 eV and the PAW datasets Ga_h, Sn_d_GW and As_d. Stresses were corrected for the basis's Pulay stress. An optimiser of ours relaxed whatever the load's symmetry leaves free, until what was left should change the stress by about 1% or 0.02 GPa, though a point, even the peak, can be some 6% high where the crystal is about to give way. The highest point was then nudged, within that symmetry, and relaxed again more tightly. A fall of under 2% or 0.1 GPa isn't counted as a peak. The peak is the highest calculated point, so its strain can be off by half a step, and its stress can be about 2% low. HSE06 is a single point at r²SCAN's peak, on 8 k-points. Its stress is the slope of its energy along that path, with r²SCAN's change to the finer mesh added, so it only estimates its own peak. The runs had no spin, and at the highest stress a start from parallel moments found no lower state. With no load, the cell was also relaxed from a shake, which found nothing over 0.015 eV lower. It was then relaxed with each unlike bond of the guest pulled open by 1 Å, which found nothing over 0.01 eV lower. The pure host's path, on its own usual k-mesh, was tested near its highest stress, and further back if it was unstable there. The test took the phonons by finite displacements (Phonopy), at the 16 wavevectors of a supercell of 32 atoms with 54 k-points, and long waves in every direction from the elastic constants under that stress. It misses instabilities at other wavevectors, and any that has healed by that strain. Wavevectors are in the conventional cell's reciprocal vectors. Gaps are those on the k-mesh. There is no spin–orbit coupling, zero-point motion or temperature.", "known_errors": "Values of this sort haven't been checked against measurements. In a sample of cases, a finer k-mesh with less smearing moved most peaks by under 1%, but several metals' by up to 7%. Where a curve pauses, the mesh can also decide whether that pause counts as the first peak, and so change the value severalfold. Single points in a second code, our DFT code, on the same structures gave most peak stresses within 2%, and all over 1 GPa within 6%. Where PBEsol's peak was estimated in the same way as HSE06's, as a test, it missed that functional's own by 1% at the median, but by over 10% in a few cases. With free carriers the first slope is less certain than the peak. On the finer mesh with less smearing it rose by 6% with B in Si, though it didn't move with Si in AlN.", "peak_stress_GPa": {"r2SCAN": 10.9, "PBEsol": 11.0, "RPBE": 8.13, "HSE06": 11.0}, "agreement": "The methods span 2.87 GPa, or 28% of their mean size.", "strain_at_the_peak_percent": {"r2SCAN": 16.4, "PBEsol": 17.5, "RPBE": 15.0}, "how_the_path_ends": {"r2SCAN, PBEsol and RPBE": "The stress passes through a smooth peak."}, "earlier_instability": "Whether a distortion that the path forbids sets in earlier wasn't tested. In r²SCAN, in the pure host, no tested phonon or long wave is clearly unstable at a strain of 15.0%, where the stress is 100% of its highest.", "pure_host_peak_stress_on_the_same_k_points_GPa": {"r2SCAN": 13.1, "PBEsol": 12.9, "RPBE": 9.57}, "change_from_the_pure_host_percent": {"r2SCAN": -17.0, "PBEsol": -14.4, "RPBE": -15.1}, "agreement_on_the_change": "The methods agree on the sign. They span 2.6 percentage points, or 17% of their mean size.", "unstrained_crystal": {"space_group": "F-43m (216)", "conventional_cell_to_which_the_indices_refer_as_a_mean_over_the_supercell": {"r2SCAN": {"a_ang": 5.764}, "PBEsol": {"a_ang": 5.75}, "RPBE": {"a_ang": 5.908}}, "volume_that_the_guest_adds_good_to_about_1_r2SCAN_ang3": 18.4, "structure_r2SCAN": {"cell_ang": [[-4.076, -2.353, 6.656], [4.076, -2.353, 6.656], [0.0, 4.706, 6.656]], "atoms_ang": ["As 0.000 0.000 2.636", "Ga 0.000 2.378 3.311", "As 0.000 2.221 5.777", "Ga 2.059 -1.189 3.311", "As 1.923 -1.110 5.777", "Ga 2.059 1.189 6.673", "As 2.031 1.173 9.154", "Ga -2.059 -1.189 3.311", "As -1.923 -1.110 5.777", "Ga -2.059 1.189 6.673", "As -2.031 1.173 9.154", "Ga 0.000 -2.378 6.673", "As 0.000 -2.345 9.154", "Ga 0.000 0.000 9.983", "As 0.000 0.000 12.471", "Sn 0.000 0.000 0.000"]}}, "path_r2SCAN": {"columns": ["strain_percent", "stress_GPa", "energy_meV_per_atom", "volume_change_percent", "strain_along_x_percent", "strain_along_y_percent", "the_Ga–As_bond_that_stretches_most_ang", "gap_eV"], "rows": ["0.0 | 0.0 | 0.0 | 0.0 | 0.0 | 0.0 | 2.488 | 0.0", "1.0 | 0.65 | 0.5 | 0.4 | -0.3 | -0.3 | 2.5 | 0.0", "2.5 | 1.99 | 3.3 | 1.1 | -0.7 | -0.7 | 2.524 | 0.0", "5.0 | 4.32 | 14.8 | 2.5 | -1.2 | -1.2 | 2.569 | 0.0", "7.5 | 6.59 | 34.7 | 4.1 | -1.6 | -1.6 | 2.624 | 0.0", "10.0 | 8.52 | 62.0 | 5.9 | -1.9 | -1.9 | 2.688 | 0.0", "12.5 | 9.96 | 95.2 | 7.7 | -2.2 | -2.2 | 2.769 | 0.0", "15.0 | 10.8 | 132.3 | 9.7 | -2.3 | -2.3 | 2.87 | 0.0", "16.4 | 10.9 | 154.6 | 11.0 | -2.4 | -2.4 | 2.949 | 0.0", "17.5 | 10.9 | 171.0 | 11.9 | -2.4 | -2.4 | 2.995 | 0.0", "18.1 | 10.7 | 180.5 | 12.5 | -2.4 | -2.4 | 3.039 | 0.0", "18.8 | 10.4 | 189.9 | 13.1 | -2.4 | -2.4 | 3.103 | 0.0", "20.0 | 9.24 | 207.3 | 14.2 | -2.4 | -2.4 | 3.228 | 0.0"]}, "path_PBEsol_strain_percent_and_stress_GPa": "0.0 0.0; 1.0 0.63; 2.5 1.93; 5.0 4.12; 7.5 6.33; 10.0 8.23; 12.5 9.71; 15.0 10.7; 17.5 11.0; 18.8 10.9; 20.0 10.5", "path_RPBE_strain_percent_and_stress_GPa": "0.0 -0.01; 1.0 0.61; 2.5 1.8; 5.0 3.65; 7.5 5.39; 10.0 6.81; 12.5 7.78; 15.0 8.13; 16.2 8.07; 17.5 7.8", "at_the_highest_stress_r2SCAN": {"space_group": "R3m (160)", "stresses_xx_yy_zz_yz_xz_xy_GPa_tension_positive": [-0.01, -0.01, 10.9, 0.0, 0.0, 0.0], "bonds_in_the_cell_with_their_lengths_unstrained_and_here_ang": ["1 Ga–As: 2.49 to 2.95", "3 Ga–As: 2.48 to 2.91", "3 Ga–As: 2.47 to 2.83", "1 Sn–As: 2.64 to 2.94", "6 Ga–As: 2.47 to 2.49", "3 Sn–As: 2.64 to 2.65", "3 Ga–As: 2.47 to 2.47", "9 Ga–As: 2.48 to 2.48", "3 Ga–As: 2.49 to 2.48"], "structure": {"cell_ang": [[-3.979, -2.297, 7.75], [3.979, -2.297, 7.75], [0.0, 4.594, 7.75]], "atoms_ang": ["As 0.000 0.000 3.097", "Ga 0.000 2.337 3.883", "As 0.000 2.230 6.715", "Ga 2.024 -1.169 3.883", "As 1.931 -1.115 6.715", "Ga 2.003 1.156 7.730", "As 1.990 1.149 10.640", "Ga -2.024 -1.169 3.883", "As -1.931 -1.115 6.715", "Ga -2.003 1.156 7.730", "As -1.990 1.149 10.640", "Ga 0.000 -2.312 7.730", "As 0.000 -2.298 10.640", "Ga 0.000 0.000 11.569", "As 0.000 0.000 14.518", "Sn 0.000 0.000 0.158"]}}, "gaps_there_on_HSE06's_mesh_eV": {"HSE06": 0.0, "r2SCAN": 0.0}, "run_times": ["r²SCAN relaxation of the crystal, in VASP, 2 runs (2 atoms): 92 to 220 s each on 16 vCPUs (AMD EPYC).", "r²SCAN relaxations of the crystal with its guest, in VASP, 2 runs (16 atoms): 2,679 to 7,358 s each on 32 vCPUs (AMD EPYC, Intel Xeon).", "r²SCAN relaxation of the crystal, in VASP (16 atoms): 8,295 s on 32 vCPUs (Intel Xeon).", "r²SCAN relaxations along the path, in VASP, 8 runs (16 atoms): 1,366 to 2,714 s each on 32 vCPUs (AMD EPYC, Intel Xeon).", "r²SCAN relaxations along the path, in VASP, 3 runs (2 atoms): 482 to 1,261 s each on 16 vCPUs (AMD EPYC).", "r²SCAN phonons and stiffness of the unstrained crystal, in VASP (32 atoms): 3,883 s on 32 vCPUs (AMD EPYC).", "r²SCAN phonons and stiffness of the strained crystal, in VASP (32 atoms): 9,867 s on 32 vCPUs (AMD EPYC).", "r²SCAN single point at the peak, and a trial of moments, in VASP (16 atoms): 2,098 s on 32 vCPUs (AMD EPYC).", "HSE06 single point at the peak, in VASP (16 atoms): 6,502 s on 32 vCPUs (AMD EPYC).", "r²SCAN single point at the peak, in VASP (16 atoms): 167 s on 32 vCPUs (AMD EPYC).", "PBEsol relaxation of the crystal, in VASP (16 atoms): 138 s on 32 vCPUs (Intel Xeon).", "PBEsol relaxations along the path, in VASP, 3 runs (16 atoms): 1,298 to 1,418 s each on 32 vCPUs (AMD EPYC).", "PBEsol relaxation of the crystal, in VASP (2 atoms): 13 s on 16 vCPUs (AMD EPYC).", "PBEsol relaxations along the path, in VASP (2 atoms): 256 s on 16 vCPUs (AMD EPYC).", "RPBE relaxation of the crystal, in VASP (16 atoms): 325 s on 32 vCPUs (AMD EPYC).", "RPBE relaxations along the path, in VASP, 2 runs (16 atoms): 1,277 to 1,302 s each on 32 vCPUs (AMD EPYC).", "RPBE relaxation of the crystal, in VASP (2 atoms): 30 s on 16 vCPUs (AMD EPYC).", "RPBE relaxations along the path, in VASP (2 atoms): 300 s on 16 vCPUs (AMD EPYC)."]}